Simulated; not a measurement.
{"property": "nucleation of a metal on a surface: a small cluster, flat against heaped", "metal": "In", "atoms": 4, "substrate": "β-Si₃N₄(10-10) with 4.5 NH₂ and 4.5 NH per nm²", "series": ["In clusters on β-Si₃N₄(10-10) with 4.5 NH₂ and 4.5 NH per nm², by the number of atoms", "Clusters of 4 atoms on β-Si₃N₄(10-10) with 4.5 NH₂ and 4.5 NH per nm², by the metal", "Clusters of 4 In atoms, by the substrate"], "slab": "The slab was cut from the bulk crystal, with six planes of Si. Its lowest layers are held at the bulk's places, and their cut bonds are capped with H. Its top was annealed with the learned potential PET-MAD-S 1.6, and r²SCAN+rVV10 then chose among several forms. Its cell has 120 atoms.", "method": "Plane-wave PAW DFT, with a dipole correction, a 2×2 k-mesh and 0.03 eV of Gaussian smearing, from which the energies are extrapolated to none. r²SCAN+rVV10 (cutoff 510 eV) chose the structures. PBEsol (510 eV) and rev-vdW-DF2 (510 eV) relaxed those again wherever they give a value, with no wider search. All are on r²SCAN+rVV10's lattice. HSE06+D3(BJ) (510 eV) gives single points on r²SCAN+rVV10's structures. In the DFT code each final energy had a search for lower electronic states with collinear spins, which doesn't try every magnetic order. There is no spin–orbit, zero-point or thermal term, and no vibrations were calculated. The free atom is in each method's lowest state, which needn't be the real atom's.", "search": "The learned potentials PET-MAD-S v1.6.0 and PET-OMat-S v1.0.0 (with D3) and a third one relaxed 470 random, grown and altered starts, and any that split or came within 4.3 Å of its periodic image was dropped. r²SCAN+rVV10 at 450 eV on a 1×1 k-mesh shifted off Γ began to relax 21 of their low structures, and went on with 8, of which 2 had the full settings. A potential also chose some of the relaxations' steps, but every structure here ends on DFT's own forces (at most 0.06 eV/Å, or 0.08 in the other relaxed methods).", "definitions": "A cluster is heaped if an atom sits on top of others, or stands over 1.2 Å above one and clearly further from the slab, so an upright one counts. Any other is called flat, and can be tilted, puckered or even three-dimensional. Either may be a saddle. One under which a bond of the slab has parted counts apart, as reacted. Reactions, alloying and defects weren't searched for. But for their difference, the energies are of the lower of flat and heaped, and a positive binding is a gain.", "known_errors": "This method missed our own marks against measurements. In r²SCAN+rVV10, dimers' binding on metals had a median error of 47% (0.09 eV; always guessing the measured median gives 34%), too strong in 6 of 14, with the right sign in 10 of 11 changes over 0.1 eV. Lone atoms' binding, nearly all on metals, had a median error of 26% (0.53 eV; always guessing the measured median gives 15%), too strong in 21 of 26, with the right sign in 48 of 62 changes over 0.1 eV. Whether the flat cluster of six is the lower gave the observed wetting in 50 of 59 pairs, and wrongly said 'wets' in 9 and 'does not wet' in 0, while guessing that metals alone are wetted gets 50. No nitride, silica or passivated face was among these. A search of twice the effort from another seed, on 25 random pairs of this sort, ended over 0.1 eV lower for 8 of 129 structures and as much higher for 1 (by at most 1.2 eV, or 11% of that one's binding against free atoms). It found 6 forms that the first hadn't, and missed 3. With a denser mesh (and a metal one layer thicker) or a wider sheet, the binding per atom of 12 clusters of four against free atoms moved by at most 0.09 eV (2%). Heaped less flat moved by at most 0.11 eV (10% of its mean size), but for one case whose new search missed the lowest heap, by 2.0 eV.", "doubts": ["Some of these results are doubtful; see the notes after them."], "energies_eV": {"heaped less flat, for the whole cluster (positive if flat is lower)": {"r²SCAN+rVV10": 0.62, "PBEsol": 0.52, "rev-vdW-DF2": 0.47, "HSE06+D3(BJ)": 0.67}, "binding per atom, against lone adatoms": {"r²SCAN+rVV10": 0.91, "PBEsol": 1.03, "rev-vdW-DF2": 0.85, "HSE06+D3(BJ)": 0.76}, "binding of the last atom, against a lone adatom": {"r²SCAN+rVV10": 1.6, "PBEsol": 1.79, "rev-vdW-DF2": 1.55}, "binding per atom, against free atoms": {"r²SCAN+rVV10": 1.79, "PBEsol": 1.79, "rev-vdW-DF2": 1.64, "HSE06+D3(BJ)": 1.82}, "binding against two clusters, of 2 and 2 atoms": {"r²SCAN+rVV10": 2.01, "PBEsol": 2.42, "rev-vdW-DF2": 1.93, "HSE06+D3(BJ)": 1.84}}, "agreement_on_the_sign": {"heaped less flat, for the whole cluster (positive if flat is lower)": "all 4 methods agree", "binding per atom, against lone adatoms": "all 4 methods agree"}, "structures_in_r²SCAN+rVV10": {"surface_cell_ang": [[11.56, 0.0], [-1.57, 11.45]], "flat": {"shape": "planar", "raised_atoms": 0, "distances_between_neighbours_ang": [2.81, 2.81, 2.82, 2.82, 3.62], "each_atom's_nearest_in_the_slab_ang": ["H 2.79, H 3.07", "N 2.33", "H 2.81, H 3.07, H 3.21", "N 2.37"], "heights_over_the_clean_slab's_highest_atom_but_H_ang": [1.32, 1.32, 1.31, 1.24], "largest_move_of_a_slab_atom_but_H_ang": 0.29, "bader_charge_e": 0.02, "atoms'_Hirshfeld_moments_muB": [0.0, 0.0, 0.0, 0.0], "moment_of_the_cell_muB": 0.0, "highest_filled_and_lowest_empty_level_on_the_mesh_from_the_vacuum_eV": [-4.06, -2.92], "binding_within_the_cluster_lifted_off_and_frozen_eV": 5.04, "binding_of_that_frozen_cluster_to_the_slab_eV": 2.12, "distance_to_its_periodic_image_ang": 8.7, "atoms_from_its_middle_ang": ["In 1.63 -1.42 0.02", "In -1.19 -1.36 0.02", "In -1.63 1.42 0.02", "In 1.19 1.36 -0.06"], "nearest_slab_atoms_ang": ["N -2.47 -2.83 -1.24", "N 2.53 2.92 -1.25", "H 2.16 3.79 -0.89", "H -2.14 -3.75 -0.94", "H 3.46 2.70 -0.88", "H -3.43 -2.64 -0.94", "H 0.80 -0.94 -2.60", "H -1.01 0.64 -2.61", "H 3.98 0.35 -0.84", "H -0.22 4.01 -0.84", "H -4.15 -0.55 -0.69", "H 0.03 -4.19 -0.69", "H -3.09 2.46 -2.64", "H 2.98 -2.85 -2.59"]}, "heaped": {"shape": "planar", "raised_atoms": 1, "distances_between_neighbours_ang": [2.79, 2.81, 2.85, 2.85, 3.3], "each_atom's_nearest_in_the_slab_ang": ["N 2.26", "H 3.10, H 3.34, H 3.50, H 3.54", "H 3.24", "H 2.99"], "heights_over_the_clean_slab's_highest_atom_but_H_ang": [1.05, 1.84, 1.89, 2.84], "largest_move_of_a_slab_atom_but_H_ang": 0.3, "bader_charge_e": 0.03, "atoms'_Hirshfeld_moments_muB": [0.0, 0.0, 0.0, 0.0], "moment_of_the_cell_muB": 0.0, "highest_filled_and_lowest_empty_level_on_the_mesh_from_the_vacuum_eV": [-4.13, -3.13], "binding_within_the_cluster_lifted_off_and_frozen_eV": 5.0, "binding_of_that_frozen_cluster_to_the_slab_eV": 1.55, "distance_to_its_periodic_image_ang": 8.4, "atoms_from_its_middle_ang": ["In -0.88 -1.14 -0.85", "In -1.76 1.45 -0.07", "In 1.83 -1.37 -0.01", "In 0.81 1.06 0.93"], "nearest_slab_atoms_ang": ["N -2.18 -2.70 -1.87", "H -3.13 -2.50 -1.55", "H -1.82 -3.60 -1.55", "H 1.86 2.26 -1.60", "H -0.82 0.78 -3.20", "H -3.85 -0.45 -1.35", "H 0.32 -3.97 -1.37", "H 1.26 -1.04 -3.18"]}}, "states_in_HSE06+D3(BJ)": {"flat": {"moment_of_the_cell_muB": 0.0, "highest_filled_and_lowest_empty_level_on_the_mesh_from_the_vacuum_eV": [-4.08, -2.71]}, "heaped": {"moment_of_the_cell_muB": 0.0, "highest_filled_and_lowest_empty_level_on_the_mesh_from_the_vacuum_eV": [-4.2, -2.91]}, "clean slab": {"band_edges_from_the_vacuum_on_a_2x2_mesh_through_Gamma_eV": [-5.44, -0.76]}, "D3's_part_of_heaped_less_flat_which_can_jump_with_coordination_eV": 0.33}, "lone_adatom": {"binding_against_the_free_atom_eV": {"r²SCAN+rVV10": 0.88, "PBEsol": 0.76, "rev-vdW-DF2": 0.78, "HSE06+D3(BJ)": 1.06}, "in_r²SCAN+rVV10": {"each_atom's_nearest_in_the_slab_ang": ["N 2.60, H 2.81, H 2.81, H 2.87"], "heights_over_the_clean_slab's_highest_atom_but_H_ang": [0.57], "largest_move_of_a_slab_atom_but_H_ang": 0.11, "bader_charge_e": 0.07, "atoms'_Hirshfeld_moments_muB": [0.6], "moment_of_the_cell_muB": 1.0, "highest_filled_and_lowest_empty_level_on_the_mesh_from_the_vacuum_eV": [-2.59, -1.37]}}, "free_atom's_unpaired_electrons": {"r²SCAN+rVV10": 1.0, "PBEsol": 1.0, "rev-vdW-DF2": 1.0, "HSE06+D3(BJ)": 1.0}, "clean_slab_in_r²SCAN+rVV10": {"band_edges_from_the_vacuum_on_a_2x2_mesh_through_Gamma_eV": [-4.8, -0.71]}, "other_runs": "Those of the lone adatom, the clean slab and the other references are in this pair's record of two atoms, and each smaller cluster's in its own.", "notes_on_the_results": {"doubts": ["Under the heaped cluster of 3, a slab atom over 4.5 Å away moved by 1.0 Å, so its energy may include a change of the surface itself.", "Under the heaped cluster, a slab atom over 4.5 Å away moved by 1.4 Å, so its energy may include a change of the surface itself."]}, "run_times": ["relaxations with a learned potential, and not DFT, 5 runs (124 atoms): 1 to 34 s each on one shared H100.", "search for a cluster's structures on the learned potential PET-MAD-S v1.6.0 (124 atoms): 1,595 s on 8 vCPUs (AMD EPYC).", "search for a cluster's structures on the learned potential PET-OMat-S v1.0.0 (124 atoms): 1,001 s on 8 vCPUs (AMD EPYC).", "r²SCAN+rVV10 points of a first look at a cluster, in the DFT code, 8 runs (124 atoms): 11 to 14 s each on one H100.", "r²SCAN+rVV10 points of a first look at a cluster (first steps chosen on PET-MAD-S v1.6.0, corrected to them), in the DFT code, 7 runs (124 atoms): 20 to 25 s each on one H100.", "r²SCAN+rVV10 points of a first look at a cluster (first steps chosen on PET-OMat-S v1.0.0, corrected to them), in the DFT code, 6 runs (124 atoms): 19 to 22 s each on one H100.", "r²SCAN+rVV10 points that relax a cluster, in the DFT code, 5 runs (124 atoms): 8 to 21 s each on one H100.", "r²SCAN+rVV10 points that relax a cluster (first steps chosen on PET-OMat-S v1.0.0, corrected to them), in the DFT code, 2 runs (124 atoms): 28 to 34 s each on one H100.", "r²SCAN+rVV10 points that relax a cluster (first steps chosen on PET-MAD-S v1.6.0, corrected to them), in the DFT code (124 atoms): 32 s on one H100.", "r²SCAN+rVV10 points that relax a cluster, with the search for lower states, in the DFT code, 2 runs (124 atoms): 20 to 22 s each on one H100.", "PBEsol points that relax a cluster, with the search for lower states, in the DFT code, 2 runs (124 atoms): 18 to 20 s each on one H100.", "rev-vdW-DF2 points that relax a cluster, with the search for lower states, in the DFT code, 2 runs (124 atoms): 23 s each on one H100.", "HSE06+D3(BJ) single point of a cluster on its slab, with the search for lower states, in the DFT code, 2 runs (124 atoms): 41 to 42 s each on one H100.", "r²SCAN+rVV10 single points of a cluster lifted off its slab, with the search for lower states, in the DFT code, 2 runs (4 atoms): 12 to 15 s each on one H100."]}